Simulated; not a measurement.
{"formula": "KBa3NpS6", "space_group": "R-3c", "property": "orbital make-up of the electronic states", "method": {"name": "r²SCAN+rVV10, with Löwdin's projections of the states", "program": "our DFT code", "known_error": "In our tests on 61 crystals, our DFT code and VASP agreed within 0.05 eV on a centre and 1 point on a share nine times in ten, but another choice of orbitals often changes a share by 10 to 60% of itself, and typically moves a centre by 0.1 eV, or by 0.3 for an early metal's d and 0.7 for a metal's p."}, "notes": ["Our DFT code projects the states on free atoms' orbitals, made orthogonal by Löwdin's method, and our own script averages over energy, so counts and shares are approximate.", "A shell's centre is the mean energy of the middle 80% of its filled states, over all its element's atoms, and its marks are the means around their 10% and 90% points. Its count includes its share of the bonds, so a formally empty shell has one too.", "Energies are from the valence-band top, and states are counted down to −12 eV, or −17 for K 3p, Ba 5p, Np 6d and S 3p. A shell may have gaps between its marks, so its centre is a mean and needn't be a level. Weight in a distant band can pull a mark far out, and the centre too.", "In reality the 5f states of Np are much changed by spin–orbit coupling and by correlation, which are left out, so their figures are only a rough guide.", "The shares of the highest filled and the lowest empty state are means over any states that are degenerate with them. Those within 0.3 eV can differ, since a flatter band nearby can outweigh that state.", "The rest of the states lies in shells that aren't named, such as most elements' outer s, or in no orbital, as between the atoms. Most metals' empty p shells aren't projected on, so their neighbours' counts and shares take in part of that weight.", "The empty d shell of Ba is projected on for the shares, and not for the counts.", "The d shells of Ba and Np are wide enough to take in part of the neighbours' states, so their weight in the filled states can be too high.", "These states are calculated without spin–orbit coupling, which would split Ba 5p.", "The remaining notes are on the crystal's structure and ground state.", "A partly filled 5f shell has several states in r²SCAN, and a calculation can end in one that is up to 0.1 eV per atom above the lowest, with another gap and another ranking of the magnetic orders.", "The ground state's moments on neptunium are the spins alone, without the orbital moments that spin–orbit coupling brings. The real moments on neptunium, and their order, may be quite different, or they may vanish.", "r²SCAN puts the filled 5f levels of neptunium too high and the empty ones too low, so the real gap may be much wider than r²SCAN's.", "The ground state's two gaps alone don't show whether spin–orbit coupling has inverted the bands.", "With spin–orbit coupling a gap in r²SCAN+rVV10 is usually too narrow, unless the bands are inverted, so it needn't be nearer the real one than the gap without.", "r²SCAN+rVV10 can choose the wrong magnetic order, or give one to a crystal that really has none."], "values": {"filled_shells": {"K 3p": {"electrons_per_atom": 6.0, "centre_eV": -13.04, "lower_mark_eV": -13.2, "upper_mark_eV": -12.5}, "Ba 5p": {"electrons_per_atom": 6.0, "centre_eV": -12.29, "lower_mark_eV": -12.9, "upper_mark_eV": -11.1}, "Np 6d": {"electrons_per_atom": 2.7, "centre_eV": null, "lower_mark_eV": null, "upper_mark_eV": -2.0}, "Np 5f": {"electrons_per_atom": 3.9, "centre_eV": -1.05, "lower_mark_eV": -1.9, "upper_mark_eV": -0.1}, "S 3p": {"electrons_per_atom": 5.0, "centre_eV": -1.79, "lower_mark_eV": -2.9, "upper_mark_eV": -0.8}}, "shares_within_0.3_eV_of_the_valence_band_top_percent": {"Np 5f": 68, "S 3p": 26, "Ba 5d": 5, "the rest": 1}, "shares_within_0.3_eV_of_the_conduction_band_bottom_percent": {"Np 5f": 56, "S 3p": 34, "Ba 5d": 5, "the rest": 4}, "shares_of_the_highest_filled_state_percent": {"Np 5f": 62, "S 3p": 33, "Ba 5d": 3, "the rest": 1}, "shares_of_the_lowest_empty_state_percent": {"Np 5f": 59, "S 3p": 29, "Ba 5d": 7, "Np 6d": 1, "the rest": 4}}, "structure": {"cell": {"a": 12.06, "c": 15.102}, "sites": [["K", "6a", 0, 0, 0.25], ["Ba", "18e", 0.3682, 0, 0.25], ["Np", "6b", 0, 0, 0], ["S", "36f", 0.026, 0.1895, 0.4001]], "relaxed_in": "r²SCAN+rVV10", "starting_structure": "a guess, made by putting other elements into another crystal's structure, and relaxing or resizing it with learned potentials"}, "ground_state": {"method": "r²SCAN+rVV10", "program": "our DFT code", "energy_above_hull_meV_per_atom": 1, "magnetic_order": "antiferromagnetic"}, "notes_on_the_results": {"notes": ["Part of Np 6d lies far down, among the s bands, which pull its lower mark down to −12.0 eV, and can pull its centre too, which comes out at −4.48 eV, so neither is given as a value.", "The highest energy at which K 3p holds most of the states is −13.01 eV, with no empty range between that and the next filled states. The highest energy at which Ba 5p holds most of the states is −12.16 eV, and the next band begins 0.10 eV above that."]}, "run_times": {"this_property": ["Our DFT code, r²SCAN+rVV10 single point with density of states, 2 runs (22 atoms, 4×4×4 k-mesh, 7×7×7 k-mesh for the density of states, spin-polarised): 2.4 to 3.1 min each on 16 vCPUs (Intel Xeon).", "Of these, the runs added for the analysis of the shells (methods run: r²SCAN+rVV10) used 39 vCPU-minutes.", "Of these, the runs added for the analysis of the band edges (methods run: r²SCAN+rVV10) used 50 vCPU-minutes.", "A calculation may also rest on runs that weren't added for it."]}}